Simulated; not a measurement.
{"property": "the segregation of a surface solute to a step, and its effect on the step's energy", "crystal": "bcc W", "terrace": "(110)", "step": "the step along [1-11]", "guest": "Ru", "series": ["Solutes at the step along [1-11] on W(110), by the guest", "Ru as a solute at steps, by the surface and its step"], "method": "Plane-wave PAW DFT in VASP 6.6.1, in r²SCAN+rVV10, PBEsol and RPBE, with the datasets Ru and W_sv (made for PBE), a cutoff of 400 eV and 0.3 eV of first-order Methfessel–Paxton smearing, from which the energies are extrapolated to none. In rVV10, b is 11.95. PBEsol relaxed the atoms, keeping their symmetry, until no force passed 0.020 eV/Å, with rough real-space projectors and 8 k-points in the whole zone. Each method's energy is a single point on that structure, stretched to the method's own bulk lattice, on 18 k-points in PBEsol and as dense a mesh in the others. The guest began with 3 μB (shared over all its dataset's valence electrons) in every run, with collinear spins, from a density without spin. The guest's moment is that within its PAW sphere. There is no spin–orbit, zero-point or thermal term. No reconstruction was tried, though some real faces and edges have one. The slab is a (5 4 -1) vicinal face of 69 atoms, about 5 layers thick with its lowest 33 atoms held, whose terraces are 11.6 Å wide. It has one guest in each 8.2 Å along the steps. All sites share that cell and k-mesh, and the single points have a dipole correction.", "definitions": "The guest took the place of one W atom in the top layer: in the terrace's middle, in the step's edge, or in its foot, which is the lower terrace's first bare row. It was also added against the step, where the next row would begin, and in each sort of hollow in the terrace's middle. Those slabs have one more W atom, which is counted at the bulk metal's energy, as if it came from a kink. Deeper sites, kinks and pairs of guests weren't tried, and any of them may lie lower. The binding is the lowest energy in the terrace's middle less the lowest at the step, so a positive one means that the guest gathers at steps. The ratio of occupancies is the Boltzmann factor of that alone, for dilute guests in equilibrium. The change in the step's energy is for moving one guest from the terraces to each 8.2 Å of step. Distances are PBEsol's, with the edge and the terrace's plane taken at the unrelaxed sites, and neighbours' coordinates are along the step, across it towards the lower terrace, and up from the terrace. A change in the work function is from the clean slab's, is converged only to about 0.04 eV, and is left out where a run's density hadn't settled enough for that.", "known_errors": "This method missed our check against 30 observations of whether a guest gathers at steps, which asked it to beat always guessing steps. The sign of r²SCAN+rVV10's binding was right in 27 of the 29 that it was run on, and PBEsol's and RPBE's in 28 of 30, exactly as many as by that guess. Every wrong sign was that of a binding within about 0.06 eV of zero, and r²SCAN+rVV10's for Fe in Pt compared unlike magnetic states. The test is weak: only two of the observed guests stay on terraces, several were seen as rows and not as single atoms, and it doesn't test the binding's size. Those counts are for our usual k-mesh. On a denser one, r²SCAN+rVV10's binding of S on Cu(100) goes from just under zero to 0.02 eV, which makes that sign wrong too. The cell's size is the largest numerical error that we found. In PBEsol tests of guests on Cu, Mo and Ru, terraces about 1.5 times as wide moved the binding by 0.01 to 0.12 eV, which is 5 to 40% of those over 0.1 eV. From five to seven layers, that of Cu in Mo ranged from 0.30 to 0.35 eV. From five to eight, that of In in Cu fell from 0.13 to 0.09 eV, though on a denser k-mesh only from 0.11 to 0.10. Denser meshes moved four guests' bindings by at most 0.02 eV (17%), but that of S on a thinner slab of Cu(100) from 0.03 to 0.06 eV. For 40 guests on Cu and Ag that we chose for their sensitivity to the mesh, one 1.4 times as dense each way as our usual one moved the bindings by a median of 0.03 eV and by at most 0.05 eV, and those over 0.1 eV by 4 to 30%. On Al, a mesh 1.7 times as dense each way as our usual one moved them by up to 0.05 eV, which took that of Ag from 0.25 to 0.20 eV (20%). Relaxing in each method moved those of In and O on Cu, which have no spin, by under 0.01 eV (5%). In r²SCAN+rVV10 it lowered that of Mo in Cu, whose moment differs between methods, by 0.03 eV (19%). Randomly moved starts found no lower site in four cases.", "binding_to_the_step_eV": {"r²SCAN+rVV10": 0.41, "PBEsol": 0.36, "RPBE": 0.38}, "agreement": "The methods agree on its sign, and their range is 13% of their mean.", "energies_relative_to_that_in_the_terrace_eV": {"in the edge": {"r²SCAN+rVV10": -0.41, "PBEsol": -0.36, "RPBE": -0.38}, "in the foot": {"r²SCAN+rVV10": 0.42, "PBEsol": 0.4, "RPBE": 0.42}, "added against the step": {"r²SCAN+rVV10": 0.04, "PBEsol": 0.07, "RPBE": -0.05}, "added on the terrace": {"r²SCAN+rVV10": 0.26, "PBEsol": 0.37, "RPBE": 0.08}}, "lowest_at_the_step": {"r²SCAN+rVV10": "in the edge", "PBEsol": "in the edge", "RPBE": "in the edge"}, "check_of_the_k_mesh": "On the relaxations' mesh, which is about 1.5 times as coarse each way, PBEsol's binding changes by +17 meV (5%), and its energies relative to the terrace by up to 17 meV. The values' own mesh usually errs by much less.", "log10_of_the_ratio_of_the_best_step_site's_occupancy_to_the_best_terrace_site's": {"25 °C": {"r²SCAN+rVV10": 6.9, "PBEsol": 6.1, "RPBE": 6.4}, "200 °C": {"r²SCAN+rVV10": 4.4, "PBEsol": 3.8, "RPBE": 4.1}, "400 °C": {"r²SCAN+rVV10": 3.1, "PBEsol": 2.7, "RPBE": 2.9}}, "change_in_the_step's_energy_at_this_coverage_meV_per_ang": {"r²SCAN+rVV10": -50, "PBEsol": -44, "RPBE": -46}, "clean_step_energy_from_thicker_slabs_meV_per_ang": {"r²SCAN+rVV10": 220, "PBEsol": 209, "RPBE": 180}, "sites": [{"site": 1, "place": "in the terrace", "nearest_atoms": "4 W beneath the surface at 2.60 to 3.04 Å and 5 W of the terrace at 2.70 to 3.08 Å", "above_the_terrace's_plane_ang": -0.18, "energy_relative_to_that_in_the_terrace_eV": {"r²SCAN+rVV10": 0.0, "PBEsol": 0.0, "RPBE": 0.0}, "change_in_the_work_function_eV": {"PBEsol": -0.01}, "moment_muB": {"r²SCAN+rVV10": 0.0, "PBEsol": 0.0, "RPBE": 0.0}, "neighbours_from_the_guest_ang": ["W -0.90 1.29 -2.08", "W 0.92 -1.31 -2.06", "W 0.97 2.52 0.11", "W -2.73 -0.01 0.12", "W -0.90 -2.58 0.11", "W 2.75 0.01 0.12", "W -1.82 -1.29 -2.05", "W 1.83 1.28 -2.06", "W -1.77 2.51 0.06", "W 1.83 -2.57 0.09"]}, {"site": 2, "place": "in the edge", "nearest_atoms": "2 W beneath the surface at 2.48 to 2.96 Å, 1 W of the foot at 2.63 Å, 1 W of the terrace at 2.64 Å and 2 W of the edge at 2.74 to 2.75 Å", "beyond_the_edge_ang": -0.15, "above_the_edge_ang": -0.24, "energy_relative_to_that_in_the_terrace_eV": {"r²SCAN+rVV10": -0.41, "PBEsol": -0.36, "RPBE": -0.38}, "change_in_the_work_function_eV": {"PBEsol": -0.01}, "moment_muB": {"r²SCAN+rVV10": 0.0, "PBEsol": 0.0, "RPBE": 0.0}, "neighbours_from_the_guest_ang": ["W 0.88 -1.14 -2.02", "W -0.96 1.50 -1.93", "W -0.92 -2.47 0.15", "W -2.73 0.03 0.09", "W 2.75 0.03 0.09", "W -1.86 -1.13 -2.00", "W 1.77 1.46 -1.95", "W 1.82 -2.47 0.12"]}, {"site": 3, "place": "in the foot", "nearest_atoms": "2 W of the edge at 2.63 to 3.08 Å, 2 W of the terrace at 2.69 to 3.12 Å, 4 W beneath the surface at 2.72 to 3.11 Å and 2 W of the foot at 2.74 Å", "beyond_the_edge_ang": 1.32, "above_the_edge_ang": -2.23, "energy_relative_to_that_in_the_terrace_eV": {"r²SCAN+rVV10": 0.42, "PBEsol": 0.4, "RPBE": 0.42}, "change_in_the_work_function_eV": {"PBEsol": 0.0}, "moment_muB": {"r²SCAN+rVV10": 0.0, "PBEsol": 0.0, "RPBE": 0.0}, "neighbours_from_the_guest_ang": ["W 0.96 -1.41 2.00", "W 0.92 2.53 -0.08", "W 0.86 -1.29 -2.23", "W 2.74 0.01 0.04", "W -2.74 0.00 0.03", "W -0.95 1.28 -2.24", "W -0.93 -2.62 -0.02", "W -1.79 -1.44 2.06", "W 1.78 1.26 -2.22", "W -1.81 2.54 -0.09", "W -1.85 -1.29 -2.22", "W 1.80 -2.61 -0.04"]}, {"site": 4, "place": "added against the step", "nearest_atoms": "2 W of the foot at 2.41 to 2.83 Å, 1 W of the terrace at 2.57 Å and 1 W of the edge at 2.63 Å", "beyond_the_edge_ang": 2.42, "above_the_edge_ang": -0.33, "energy_relative_to_that_in_the_terrace_eV": {"r²SCAN+rVV10": 0.04, "PBEsol": 0.07, "RPBE": -0.05}, "change_in_the_work_function_eV": {"PBEsol": -0.07}, "moment_muB": {"r²SCAN+rVV10": 0.0, "PBEsol": 0.0, "RPBE": 0.0}, "neighbours_from_the_guest_ang": ["W 0.94 -1.12 -1.91", "W -0.91 1.48 -1.89", "W -0.87 -2.48 0.20", "W -1.84 -1.09 -1.85", "W 1.82 1.46 -1.92", "W 1.88 -2.49 0.17"]}, {"site": 5, "place": "added on the terrace", "nearest_atoms": "4 W of the terrace at 2.39 to 2.80 Å", "above_the_terrace's_plane_ang": 1.73, "energy_relative_to_that_in_the_terrace_eV": {"r²SCAN+rVV10": 0.26, "PBEsol": 0.37, "RPBE": 0.08}, "change_in_the_work_function_eV": {"PBEsol": -0.31}, "moment_muB": {"r²SCAN+rVV10": 0.0, "PBEsol": 0.0, "RPBE": 0.0}, "neighbours_from_the_guest_ang": ["W -0.97 1.30 -1.76", "W 0.94 -1.36 -1.75", "W 1.76 1.23 -1.72", "W -1.79 -1.30 -1.73"]}], "clean_slab_in_PBEsol": {"work_function_eV": 4.7, "atom_of_the_terrace": {"neighbours_within_3.3_ang": 10, "filled_d_states'_centre_relative_to_the_Fermi_level_eV": -2.42}, "atom_of_the_foot": {"neighbours_within_3.3_ang": 12, "filled_d_states'_centre_relative_to_the_Fermi_level_eV": -2.63}, "atom_of_the_edge": {"neighbours_within_3.3_ang": 8, "filled_d_states'_centre_relative_to_the_Fermi_level_eV": -2.23}}, "bulk_lattices_ang": {"r²SCAN+rVV10": {"a": 3.168}, "PBEsol": {"a": 3.156}, "RPBE": {"a": 3.198}}, "run_times": ["r²SCAN+rVV10 fit of a bulk lattice, in VASP (1 atoms): 93 s on 16 vCPUs (AMD EPYC).", "PBEsol fit of a bulk lattice, in VASP (1 atoms): 35 s on 16 vCPUs (AMD EPYC).", "RPBE fit of a bulk lattice, in VASP (1 atoms): 32 s on 16 vCPUs (AMD EPYC).", "PBEsol relaxation of a slab, in VASP (23 atoms): 814 s on 16 vCPUs (AMD EPYC).", "PBEsol relaxation of a slab, in VASP, 5 runs (69 to 70 atoms): 1,940 to 6,985 s each on 32 vCPUs (AMD EPYC, Intel Xeon).", "PBEsol single point of a slab, in VASP, 7 runs (69 to 70 atoms): 1,054 to 3,267 s each on 32 vCPUs (AMD EPYC, Intel Xeon).", "r²SCAN+rVV10 single point of a slab, in VASP, 5 runs (69 to 70 atoms): 2,730 to 6,264 s each on 32 vCPUs (AMD EPYC, Intel Xeon).", "RPBE single point of a slab, in VASP, 5 runs (69 to 70 atoms): 2,619 to 3,296 s each on 32 vCPUs (AMD EPYC, Intel Xeon)."]}